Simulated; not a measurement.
{"formula": "Zr4AgC3", "space_group": "P6_3/mmc", "property": "pair of antisites", "of": {"defect": "Ag and Zr on each other's sites", "charge": 0}, "method": {"name": "r²SCAN supercell, relaxed in a fixed cell", "program": "dft", "known_error": "It wasn't checked against measurement; in our tests larger cells changed it by up to 0.52 eV, and may change it by more where the two atoms aren't neighbours or leave their sites."}, "notes": ["Two nearby atoms of unlike elements, from among Ag and Zr, were exchanged in a ferromagnetic supercell of 112 atoms that repeats every 8.8 Å, and all atoms were relaxed in the fixed cell.", "An element's sites are numbered in the order in which the structure lists them."], "caution": "The crystal's structure or ground state is in some doubt; see the notes after the results.", "structure": {"cell": {"a": 3.343, "c": 25.237}, "sites": [["Zr", "4e", 0, 0, 0.1565], ["Zr", "4f", "1/3", "2/3", 0.0519], ["Ag", "2c", "1/3", "2/3", 0.25], ["C", "2a", 0, 0, 0], ["C", "4f", "1/3", "2/3", 0.6104]], "relaxed_in": "r²SCAN", "starting_structure": "a guess, made by putting other elements into a structure that a learned potential had relaxed, and scaling its cell"}, "values": {"energy_to_exchange_two_nearby_atoms_eV": 2.84}, "ground_state": {"method": "r²SCAN", "program": "dft", "energy_above_hull_meV_per_atom": 42, "magnetic_order": "ferromagnetic", "kind_of_order_is_decided_in_this_method": false}, "notes_on_the_results": {"notes": ["The cheapest pair is Ag–Zr1 (3.05 Å), whose exchange takes 2.84 eV.", "The mean distance to the atoms that were nearest to each site goes from 3.20 to 3.17 Å with Zr on Ag's site (7 Ag and 5 Zr, which end at 3.02 to 3.41 Å) and from 2.25 to 2.36 Å with Ag on Zr1's site (3 C). The only distance that shortens by 0.4 Å or more, to under 3.6 Å, is Ag–Ag, from 3.34 to 2.92 Å.", "The exchanged atoms' moments: Zr −0.6 μB, against +0.1 on its own site. Each is counted in a sphere whose size follows the atom's shortest bond, so part of a change can come from that. It changes the crystal's net moment by −4.71 μB.", "A learned potential (PET-OMat) gave DFT its first guess, and found no other low minimum by pushing the atoms around this pair, leaving aside any in which it goes back. A further pair was relaxed only with that potential, which puts Ag–Zr2 (5.00 Å) higher, though it can misrank them.", "The remaining notes are on the crystal's structure and ground state.", "The magnetic order is undecided, since a rougher run with opposed spins, which are slight within the atomic spheres, ended near or below parallel spins and wasn't followed up. DFT often gives a metal weak moments that the real one lacks, so this one's may not be real."]}, "run_times": {"this_property": ["Choice of a supercell: 2 s on 16 vCPUs (AMD EPYC).", "The learned potential PET-OMat, relaxations of a supercell with an antisite pair (112 atoms, 2 defect positions): 45 s on 16 vCPUs (AMD EPYC).", "r²SCAN relaxation in a fixed cell, 3 runs (112 atoms, 18 k-points, spin-polarised): from 12 min (4 steps) to 34 min (6 steps) on 16 vCPUs (Intel Xeon), summing to 69 min.", "r²SCAN single point, 6 runs (spin-polarised): from 44 s (16 atoms, 126 k-points) to 19 min (112 atoms, 18 k-points) on 16 vCPUs (Intel Xeon), summing to 78 min.", "r²SCAN single point (112 atoms, 147 k-points, spin-polarised): 43 min on 32 vCPUs (Intel Xeon).", "Together these used 62 vCPU-hours.", "Its runs, timed or not, include those on the perfect crystal."]}}